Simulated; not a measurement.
{"property": "local vibrational modes of a defect", "host": "zinc-blende CdTe", "formula": "CdTe", "defect": "Cl on a site of Te paired with P on a site of Te", "symbol": "Cl_Te–P_Te", "charge": "0", "space_group_of_the_host": "F-43m", "series": ["Local modes of P on a site of Te paired with another defect, in zinc-blende CdTe", "Local modes of Cl_Te–P_Te in zinc-blende CdTe, by charge", "Local modes of Cl_Te–P_Te(0) across hosts"], "method": "Every value is calculated by DFT, and not measured, in the plane-wave PAW program VASP 6.6.1, and is in the meta-GGA r²SCAN unless it's under another method's name. The cell has 64 sites, on the lattice of r²SCAN in our DFT code, with a shifted 2×2×2 k-mesh, a cutoff of 500 eV and the PAW files Cd_GW, Cl_GW, P_GW and Te_GW. Each run began with a rough one in PBEsol. The form and spin that it starts from were the lowest at this charge in HSE06, in a search of many sites, shapes and spins in our DFT code, on an earlier build, in which this charge is stable for some Fermi levels. That leaves out states whose carrier spreads into the host's bands. Such a search misses a lower form in about 4% of cases. r²SCAN relaxed that start, and moved each light atom (P#2 and Cl#1) by ±0.02 Å along three axes. The other force constants began as the perfect supercell's in r²SCAN, with guessed springs for new bonds. Those that a local mode needs were then calculated, by further moves along it, until at least 95% of it lay along calculated moves. That analysis is by our own code. To compare methods, r²SCAN, the screened hybrid HSE06 and the GGAs PBEsol and RPBE were each set to relax the defect in a cell of 64 sites with one k-point, and to move it there along the highest of those modes, up to three (only the highest of a degenerate set), allowing for a small change in their shape. All keep that one lattice. Each method's own would change its values. There is no dispersion term, spin–orbit coupling, temperature or zero-point expansion of the lattice.", "lab_check": "For modes of heavier atoms, r²SCAN passed a check against 45 measured lines in semiconductors, with none in an oxide. It found no mode for one. Its harmonic values of the rest were 2.0% off on average and 9% at worst, and its changes between defects in one host were 8% off, with the right sign in 269 of the 270 that were over 3%. HSE06 was about 2% off, and PBEsol and RPBE 3 to 4% too low. Over both H and heavier atoms, 45 isotope shifts were 4.6% off. Most of the measured lines were read in abstracts, reviews and tables, and no mode in a gap of the host's bands was among them.", "known_error": "No larger cell was tried in this host. In silicon, a cell of this size with this k-mesh mostly gave wavenumbers up to 3% lower than one of 216 sites, and another structure for H beside Pt or Ag. Harder PAW files at 950 eV changed 115 defects' modes by 0.5% on average and 7% at most. Moving every atom changed three defects' by at most 0.2%. A mode near a band's edge can count as local in one cell and not in another, and one can be missed if it's weakly localised, above all in a gap, or if it lies mostly on a displaced neighbour. Under 1,000 cm⁻¹ HSE06's values, which come from its forces, are now and then rough. ", "definitions": "A local mode here lies outside the perfect crystal's phonon bands (over 1% above their top, or in a gap and 2.5% clear of them), and has at least 30% of its kinetic energy on the light atoms and their neighbours. The defect's other atoms may have modes of their own, which are given apart, and only where they were calculated and lie over 2% above the bands. The point group is that of the atoms within about 3 Å of the defect, to 0.05 Å. Modes that it makes degenerate are given as one, at their mean, since the cell's shape and its k-points can split them, and can lower the point group too. Wavenumbers are harmonic unless they're called anharmonic, and are for each element's commonest isotope. Whether a mode shows in infrared absorption or Raman scattering isn't calculated. A light atom's force constants and own wavenumbers are with every other atom held, along its three principal axes, and aren't lines of a spectrum. Its quartiles are those of the wavenumbers among which its kinetic energy along that axis is shared once all atoms move. Inside the host's bands these are rough, since they rest mostly on the perfect crystal's force constants, and are no sharp lines. A small v is a vacancy.", "structure_in_r²SCAN": {"shape": "One Cl lies 0.31 Å from a 4-fold site of Te, with 3 Cd at 2.77 to 2.80 Å. One P lies on a 4-fold site of Te, with 4 Cd at 2.47 to 2.53 Å. Those two atoms are 4.95 Å apart.", "point_group": "Cs", "atoms_Å": {"Cl#1": "0.000 0.000 0.000", "P#2": "-0.147 -3.497 -3.498", "Cd#3": "-1.899 -2.266 -2.268", "Cd#4": "1.258 -1.995 -4.944", "Cd#5": "1.258 -4.942 -1.996", "Cd#6": "-1.614 -4.951 -4.952", "Cd#7": "-1.785 1.501 1.499", "Cd#8": "1.510 -1.819 1.494", "Cd#9": "1.513 1.498 -1.824", "Te#10": "-3.439 -3.441 -0.204", "Te#11": "-3.439 -0.202 -3.443"}, "largest_force_left_eV/Å": 0.007}, "electrons_in_r²SCAN": {"net_spin_μB": 0, "least_gap_within_one_spin_at_the_k_point_eV": 1.97, "energies_of_other_net_spins_above_it_unrelaxed_with_64_sites_and_one_k_point_eV": {"2 μB": 1.94}}, "top_of_the_host's_phonon_bands_in_r²SCAN": "158 cm⁻¹, from the force constants of a perfect cell of 216 sites. Those lack the long-range field of the longest longitudinal optical waves, which may lie higher, or in a gap. Without that field a gap among the optical bands can also close, and a mode in it then isn't listed.", "local_modes": [{"r²SCAN_wavenumber_cm⁻¹": 327, "degeneracy": 1, "lies": "106% above the host's phonon bands", "motion": "It mainly stretches Cd#3–P#2.", "shares_of_its_kinetic_energy": {"P#2": 0.87, "Cd#3": 0.09}, "moves_for_a_longest_of_1": {"P#2": "0.94 -0.24 -0.23", "Cd#3": "-0.12 0.08 0.08", "Cd#4": "-0.04 -0.04 0.04", "Cd#5": "-0.04 0.04 -0.04"}, "changes_of_bonds_with_those_moves": {"P#2–Cd#3": 1.07, "P#2–Cd#5": -0.6, "P#2–Cd#4": -0.59, "P#2–Cd#6": 0.32}, "direction_of_P#2's_move": "19° from a ⟨100⟩ direction", "by_method_with_64_sites_and_one_k_point_cm⁻¹": {"r²SCAN": 328, "HSE06": 330, "PBEsol": 319, "RPBE": 323}, "methods'_range_as_%_of_their_mean": 3.5}, {"r²SCAN_wavenumber_cm⁻¹": 309, "degeneracy": 1, "lies": "95% above the host's phonon bands", "shares_of_its_kinetic_energy": {"P#2": 0.88, "Cd#4": 0.06, "Cd#5": 0.06}, "moves_for_a_longest_of_1": {"P#2": "-0.01 -0.70 0.71", "Cd#4": "0.07 0.08 -0.08", "Cd#5": "-0.07 0.08 -0.08"}, "changes_of_bonds_with_those_moves": {"P#2–Cd#5": -0.96, "P#2–Cd#4": 0.97}, "direction_of_P#2's_move": "0° from a ⟨110⟩ direction", "by_method_with_64_sites_and_one_k_point_cm⁻¹": {"r²SCAN": 309, "HSE06": 310, "PBEsol": 297, "RPBE": 308}, "methods'_range_as_%_of_their_mean": 4.0}, {"r²SCAN_wavenumber_cm⁻¹": 284, "degeneracy": 1, "lies": "80% above the host's phonon bands", "motion": "It mainly stretches Cd#6–P#2.", "shares_of_its_kinetic_energy": {"P#2": 0.86, "Cd#6": 0.1, "Cd#3": 0.03}, "moves_for_a_longest_of_1": {"P#2": "0.35 0.66 0.66", "Cd#3": "0.07 -0.06 -0.05", "Cd#6": "-0.10 -0.10 -0.10"}, "changes_of_bonds_with_those_moves": {"P#2–Cd#3": -0.52, "P#2–Cd#5": -0.25, "P#2–Cd#4": -0.25, "P#2–Cd#6": 1.14}, "direction_of_P#2's_move": "15° from a ⟨111⟩ direction", "by_method_with_64_sites_and_one_k_point_cm⁻¹": {"r²SCAN": 284, "HSE06": 286, "PBEsol": 275, "RPBE": 285}, "methods'_range_as_%_of_their_mean": 3.7}, {"r²SCAN_wavenumber_cm⁻¹": 161, "degeneracy": 1, "lies": "2% above the host's phonon bands, but so near them that the longest longitudinal optical waves, which the cell lacks, may reach it", "motion": "It's mostly a motion of other atoms, with under a tenth of its kinetic energy on P#2 and Cl#1.", "shares_of_its_kinetic_energy": {"Cd#3": 0.15, "Cd#4": 0.11, "Cd#5": 0.11, "Cd#6": 0.09, "Te#11": 0.07, "Te#10": 0.07}, "moves_for_a_longest_of_1": {"Cl#1": "0.27 -0.29 -0.27", "P#2": "-0.20 0.17 0.17", "Cd#3": "-0.81 0.41 0.41", "Cd#4": "0.42 0.52 -0.53", "Cd#5": "0.42 -0.54 0.52", "Cd#6": "-0.39 -0.46 -0.46", "Cd#7": "-0.02 0.04 0.04", "Cd#8": "0.01 0.18 0.21", "Cd#9": "0.01 0.22 0.19", "Te#10": "0.34 0.02 -0.53", "Te#11": "0.34 -0.53 0.02"}, "changes_of_bonds_with_those_moves": {"P#2–Cd#3": 0.68, "P#2–Cd#5": 0.96, "P#2–Cd#4": 0.96, "P#2–Cd#6": 0.84, "Cl#1–Cd#7": 0.54, "Cl#1–Cd#8": -0.19, "Cl#1–Cd#9": -0.17}}], "light_atoms_in_r²SCAN": [{"atom": "P#2", "neighbours_Å": {"Cd#3": 2.469, "Cd#5": 2.514, "Cd#4": 2.514, "Cd#6": 2.526}, "principal_axes": [{"axis": "-0.96 0.22 0.20", "force_constant_eV/Å²": 10.7, "own_wavenumber_cm⁻¹": 307, "quartiles_cm⁻¹": [330, 330, 330]}, {"axis": "-0.01 -0.70 0.71", "force_constant_eV/Å²": 9.65, "own_wavenumber_cm⁻¹": 291, "quartiles_cm⁻¹": [310, 310, 310]}, {"axis": "0.30 0.68 0.67", "force_constant_eV/Å²": 7.97, "own_wavenumber_cm⁻¹": 265, "quartiles_cm⁻¹": [280, 280, 280]}]}, {"atom": "Cl#1", "neighbours_Å": {"Cd#7": 2.772, "Cd#8": 2.797, "Cd#9": 2.804}, "principal_axes": [{"axis": "0.80 -0.51 -0.33", "force_constant_eV/Å²": 2.08, "own_wavenumber_cm⁻¹": 127, "quartiles_cm⁻¹": [120, 120, 140]}, {"axis": "0.09 0.64 -0.76", "force_constant_eV/Å²": 1.92, "own_wavenumber_cm⁻¹": 122, "quartiles_cm⁻¹": [110, 120, 130]}, {"axis": "-0.60 -0.58 -0.56", "force_constant_eV/Å²": 1.01, "own_wavenumber_cm⁻¹": 89, "quartiles_cm⁻¹": [80, 90, 100]}]}], "bonds_by_method_with_64_sites_and_one_k_point_Å": {"mean from P#2 to Cd#3, Cd#5, Cd#4 and Cd#6": {"r²SCAN": 2.506, "HSE06": 2.511, "PBEsol": 2.509, "RPBE": 2.51}, "mean from Cl#1 to Cd#7, Cd#8 and Cd#9": {"r²SCAN": 2.786, "HSE06": 2.795, "PBEsol": 2.777, "RPBE": 2.817}}, "host_crystal": {"primitive_cell_Å": ["3.2787 -3.2787 0.0000", "-3.2787 0.0000 -3.2787", "3.2787 3.2787 0.0000"], "supercell_matrices": {"64 sites": [[-2, -4, -2], [-2, 0, 2], [-2, 0, -2]]}}, "run_times": ["r²SCAN relaxation, force constants and local modes, in VASP, in the small cell, on a 2×2×2 k-mesh (64 atoms): 6,406 s on 32 vCPUs (Intel Xeon).", "r²SCAN relaxation and displacements, in VASP, in the small cell (64 atoms): 796 s on 32 vCPUs (Intel Xeon).", "HSE06 relaxation and displacements, in VASP, in the small cell (64 atoms): 4,167 s on 32 vCPUs (AMD EPYC).", "PBEsol relaxation and displacements, in VASP, in the small cell (64 atoms): 487 s on 32 vCPUs (AMD EPYC).", "RPBE relaxation and displacements, in VASP, in the small cell (64 atoms): 595 s on 32 vCPUs (AMD EPYC).", "r²SCAN single point at another spin, in VASP, in the small cell (64 atoms): 171 s on 32 vCPUs (AMD EPYC)."]}